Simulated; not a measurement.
{"material": "Pnma CoB(001) on P-3m1 Ba₅Nb₄O₁₅(0001)", "family": "metals on semiconductors and insulators", "design": {"substrate": "Ba5Nb4O15", "film": "CoB", "fit": 1}, "method": "One abrupt interface between two stoichiometric slabs in vacuum, at 0 K, with the film strained to the substrate. Indices are on the axes of each space group's standard setting. Each crystal was relaxed beforehand in r²SCAN+rVV10 in VASP. The learned potential PET-MAD ranked its faces and endings, and with D3 chose the arrangement, and but for magnetic metals and some other magnets set the film's thinning and inner displacements and each slab's far face, which DFT holds as they are. r²SCAN+rVV10 in our DFT code (PAW, 480 eV, dipole correction) relaxed up to 6 Å on each side of the interface, and the same atoms of each slab alone, for up to three pairs of endings. The values are those of the pair with the highest work of separation less the cost of its two cuts, which is the potential's less what the bare slabs gain in DFT. Band edges are those of the unstrained bulk crystals in HSE06, plus any spin–orbit shift from r²SCAN in VASP, lined up by the atoms' potentials in each slab's middle, and followed to the interface along any field there.", "check_against_measurements": {"summary": "The barriers were compared with published measurements on 249 pairs, whatever face was measured and with a pair's two barriers related by its measured gap, and were 0.45 eV off for electrons and 0.53 for holes (root mean square), with the largest misses on wide gaps. Their differences between two substrates under one metal beat predicting none, though for electrons only narrowly without the gaps of over 5 eV, but those between two metals on one substrate didn't: they were 0.44 eV off against 0.38, though 70% of those measured at 0.2 eV or more had the right sign. The works were compared with those of 62 pairs, mostly from liquid drops on ceramics or glass and then raised by 28% (the median by which the solid metals' calculated surface energies exceed their liquids' measured surface tensions), and were 0.76 J/m² too high on average, most of all on nitrides, SiC and diamond, and their differences were worse than predicting none (1.04 against 0.54 J/m²). The dipole is unchecked. Where two metals' barriers were calculated to differ by 0.65 eV or more, the measured difference was typically a third of that, so a ranking of metals is the calculation's, and may not hold in real contacts. The 25 electron barriers that were calculated at 0.6 eV or less, with 1.5 eV or more for holes, were 0.5 eV too low on average. About a fifth of the library was added after this comparison: most of its magnets, ordered alloys and semimetals, every crystal of over 24 atoms, and those with Pr, Nd or a noble gas. Eleven electron barriers with those metals, seven of them Cr's, were then 0.77 eV off, or 0.43 without Cr on BN, which was 2.2 eV too low. Three more were stopped unfinished.", "properties": {"electron barrier": {"bar": "missed, with an error in a change of substrate of 0.63 eV, against a bar of 0.40 and 1.31 for predicting no change", "least_change_taken_as_resolved": "0.65 eV"}, "hole barrier": {"bar": "missed, with an error in a change of substrate of 0.80 eV, against a bar of 0.40 and 1.71 for predicting no change", "least_change_taken_as_resolved": "0.8 eV"}}, "failed": {"a barrier's change between two metals on one substrate": "an error of 0.44 eV, against a bar of 0.40 and 0.38 for predicting no change", "work of separation": "an error in a change of 1.04 J/m², against a bar of 0.45 and 0.54 for predicting no change"}}, "known_limit": "Against measurements of liquid metals on crystals with a gap, this method's works of separation did worse than predicting no change. They are those of ideal, clean faces, and can be many times the measured ones, above all on diamond, SiC and nitrides.", "warnings": ["Nothing tests how far the two crystals would react in time, or whether this interface could be grown. Other faces, endings or oxygen contents can give very different values."], "caution": "Some of these results are doubtful; see the notes after them.", "substrate": {"formula": "Ba5Nb4O15", "space_group": "P-3m1", "lattice_lengths_A": [5.789, 5.789, 11.753], "face": "(0001)", "cells_in_the_ending": 1, "outer_planes_before_relaxing": "Ba, O₃ at 0.5 Å, Nb at 1.3 Å, BaO₃ at 2.7 Å", "on_the_relaxed_bare_face": "each element's outermost atom lies at a depth of 0.0 Å for Ba, 0.3 Å for O and 1.1 Å for Nb", "hse06_gap_eV": 4.1, "r2scan_rvv10_gap_without_spin_orbit_coupling_eV": 3.18, "spin_orbit_coupling_included": true, "bare_ionisation_energy_eV": 5.95, "bare_electron_affinity_eV": 1.85}, "film": {"formula": "CoB", "space_group": "Pnma", "lattice_lengths_A": [5.106, 3.041, 3.88], "face": "(001)", "cells_in_the_ending": 1, "outer_planes_before_relaxing": "CoB, CoB at 1.0 Å, CoB at 1.9 Å, CoB at 2.9 Å", "on_the_relaxed_bare_face": "each element's outermost atom lies at a depth of 0.0 Å for Co and 0.0 Å for B", "note": "The lattice lengths are the unstrained crystal's, and the bare levels the strained film's.", "bare_work_function_eV": 4.91}, "fit": "2 cells of CoB(001) on 1 of Ba₅Nb₄O₁₅(0001), with [110] along [11-20], in 29.0 Å² and 96 atoms; the film is strained by −1.8% and −4.8% in the plane and +3.2% along its normal", "values": {"electron_barrier_eV": 0.22, "hole_barrier_eV": 3.88, "work_of_separation_J_per_m2": 1.39, "shortest_distance_across_A": 2.02, "interface_dipole_eV": 2.84}, "standard_errors": {"electron_barrier_eV": 0.2, "hole_barrier_eV": 0.2, "interface_dipole_eV": 0.2}, "definitions": {"electron_barrier_eV": "The substrate's conduction edge less the Fermi level.", "hole_barrier_eV": "The Fermi level less the substrate's valence edge.", "work_of_separation_J_per_m2": "The energy to part the interface into two relaxed slabs, with the film still strained.", "shortest_distance_across_A": "The shortest distance between an atom of the substrate and one of the film.", "interface_dipole_eV": "How far joining raises the film's levels against the substrate's, from where a common vacuum level puts them.", "standard_errors": "Rough allowances for tied endings, a field in a slab, charge in r²SCAN's bands or a semimetal's gap on the k-mesh. They aren't statistical, and leave out the method's own error."}, "search": ["the learned potential PET-MAD, with D3's dispersion, relaxed 32 placings of 2 pairs of endings, and has a work of separation of 1.28 J/m² for this one", "Ba₅Nb₄O₁₅ ends, before relaxing and in one cell of its face, in Ba, O₃ at 0.5 Å, Nb at 1.3 Å, BaO₃ at 2.7 Å", "CoB ends, before relaxing and in one cell of its face, in CoB, CoB at 1.0 Å, CoB at 1.9 Å, CoB at 2.9 Å"], "other_endings": ["in the same DFT with CoB ending in another arrangement of the same planes, which ranks 0.53 J/m² behind: electron barrier 0.22 eV, hole barrier 3.89 eV, dipole +3.30 eV and work of separation 1.17 J/m², with a bare work function of 5.36 eV for CoB and Co–O nearest across (its joined cell's furthest atom, of Ba, moved 0.36 Å; less sure, for charge in r²SCAN's own bands)"], "bonding": "shortest distance across 2.02 Å (Co–O, the film's atom first); contacts within 1.17 times their covalent radii and 0.7 Å of both atoms' shortest: Co–O 6.9 per nm² at 2.02 Å, B–Ba 6.9 per nm² at 2.72–3.26 Å, Co–Ba 6.9 per nm² at 3.37–3.38 Å", "structure": {"cell_A": [[5.789, 0.0, 0.0], [-2.894, 5.013, 0.0], [0.0, 0.0, 48.0]], "symbols": "Ba O O O Nb Ba O O O Nb Ba O O O Nb O O O Ba Nb O O O Ba Ba O O O Nb Ba O O O Nb Ba O O O Nb O O O Ba Nb O O O Ba B Co Co B B Co Co B B Co Co B B Co Co B B Co Co B B Co Co B B Co Co B B Co Co B B Co Co B B Co Co B B Co Co B B Co Co B", "substrate_atoms": 48, "positions_from_the_learned_potential_A": [[0.0, 3.35, 6.9], [2.9, 3.38, 7.16], [1.41, 0.83, 7.15], [4.37, 0.81, 7.16], [-0.0, 0.0, 7.97], [2.89, 1.67, 9.21], [-0.0, 1.72, 9.47], [1.41, 4.15, 9.47], [-1.41, 4.16, 9.46], [0.0, 3.34, 10.51], [0.0, 0.0, 11.74], [4.34, 2.51, 11.74], [1.45, 2.51, 11.74], [2.89, -0.0, 11.74], [2.89, 1.67, 12.98], [2.89, 3.32, 14.0], [1.47, 0.85, 14.0], [4.32, 0.85, 14.0], [-0.0, 3.34, 14.2], [0.0, 0.0, 15.48], [-0.0, 1.65, 16.3], [1.47, 4.19, 16.3], [-1.47, 4.19, 16.3], [2.89, 1.67, 16.78], [-0.0, 3.34, 18.46], [2.89, 3.37, 18.93], [1.43, 0.82, 18.93], [4.36, 0.82, 18.93], [0.0, 0.0, 19.76], [2.89, 1.67, 21.04], [-0.0, 1.7, 21.23], [1.43, 4.17, 21.23], [-1.43, 4.17, 21.23], [-0.0, 3.34, 22.26], [0.0, 0.0, 23.5], [4.34, 2.51, 23.5], [1.45, 2.51, 23.5], [2.89, -0.0, 23.5], [2.88, 1.68, 24.68], [2.85, 3.32, 25.75], [1.44, 0.89, 25.75], [4.3, 0.86, 25.83], [0.01, 3.33, 25.95], [-2.89, 5.01, 27.24], [0.09, 1.57, 28.24], [1.58, 4.15, 28.24], [-1.42, 4.17, 27.9], [2.84, 1.7, 28.19], [0.04, 4.99, 41.1], [-1.85, 4.41, 41.09], [0.22, 3.21, 40.3], [2.19, 3.75, 40.27], [-2.58, 4.83, 39.25], [2.3, 0.34, 39.17], [1.58, 4.1, 38.23], [-0.38, 3.56, 38.23], [0.04, 4.99, 37.24], [-1.94, 4.47, 37.22], [0.23, 3.2, 36.26], [2.21, 3.74, 36.25], [-2.56, 4.83, 35.24], [2.3, 0.35, 35.23], [1.58, 4.1, 34.27], [-0.39, 3.57, 34.25], [0.03, 5.0, 33.27], [-1.94, 4.47, 33.24], [0.24, 3.21, 32.29], [2.22, 3.74, 32.21], [-2.55, 4.82, 31.19], [2.31, 0.35, 31.24], [1.46, 4.13, 30.25], [-0.45, 3.61, 30.41], [-1.4, 2.48, 41.1], [2.5, 1.9, 41.09], [4.56, 0.71, 40.3], [0.74, 1.24, 40.27], [1.76, 2.33, 39.25], [3.75, 2.85, 39.17], [0.14, 1.59, 38.23], [3.96, 1.06, 38.23], [-1.41, 2.49, 37.24], [2.4, 1.96, 37.22], [4.58, 0.7, 36.26], [0.76, 1.23, 36.25], [1.78, 2.32, 35.24], [3.75, 2.86, 35.23], [0.14, 1.6, 34.27], [3.95, 1.07, 34.26], [-1.42, 2.5, 33.27], [2.4, 1.96, 33.25], [4.6, 0.69, 32.32], [0.77, 1.24, 32.21], [1.78, 2.32, 31.21], [3.75, 2.84, 31.24], [0.06, 1.7, 30.24], [4.02, 1.03, 30.55]], "relaxed_positions_A": [[0.0, 3.35, 6.9], [2.9, 3.38, 7.16], [1.41, 0.83, 7.15], [4.37, 0.81, 7.16], [-0.0, 0.0, 7.97], [2.89, 1.67, 9.21], [-0.0, 1.72, 9.47], [1.41, 4.15, 9.47], [-1.41, 4.16, 9.46], [0.0, 3.34, 10.51], [0.0, 0.0, 11.74], [4.34, 2.51, 11.74], [1.45, 2.51, 11.74], [2.89, 0.0, 11.74], [2.89, 1.67, 12.98], [2.89, 3.32, 14.0], [1.47, 0.85, 14.0], [4.32, 0.85, 14.0], [0.0, 3.34, 14.2], [0.0, 0.0, 15.48], [0.0, 1.65, 16.3], [1.47, 4.19, 16.3], [-1.47, 4.19, 16.3], [2.89, 1.67, 16.78], [0.0, 3.34, 18.46], [2.89, 3.37, 18.93], [1.43, 0.82, 18.93], [4.36, 0.82, 18.93], [0.0, 0.0, 19.76], [2.89, 1.67, 21.04], [0.0, 1.7, 21.23], [1.43, 4.17, 21.23], [-1.43, 4.17, 21.23], [0.0, 3.34, 22.26], [0.0, 0.0, 23.5], [4.34, 2.51, 23.5], [1.45, 2.51, 23.5], [2.89, 0.0, 23.5], [2.89, 1.67, 24.7], [2.85, 3.32, 25.75], [1.45, 0.88, 25.75], [4.3, 0.86, 25.81], [0.03, 3.33, 25.98], [-2.87, 5.0, 27.23], [0.09, 1.57, 28.23], [1.58, 4.15, 28.23], [-1.41, 4.16, 27.9], [2.86, 1.69, 28.22], [0.03, 4.99, 41.14], [-1.86, 4.41, 41.12], [0.2, 3.22, 40.34], [2.17, 3.76, 40.3], [-2.6, 4.84, 39.28], [2.29, 0.35, 39.2], [1.57, 4.11, 38.27], [-0.4, 3.57, 38.26], [0.02, 5.0, 37.27], [-1.96, 4.47, 37.25], [0.22, 3.21, 36.29], [2.19, 3.75, 36.28], [-2.58, 4.84, 35.27], [2.29, 0.36, 35.26], [1.58, 4.1, 34.3], [-0.42, 3.59, 34.28], [0.02, 5.01, 33.29], [-1.97, 4.48, 33.24], [0.22, 3.22, 32.31], [2.22, 3.73, 32.22], [-2.52, 4.8, 31.16], [2.33, 0.37, 31.28], [1.46, 4.13, 30.24], [-0.51, 3.64, 30.45], [-1.42, 2.49, 41.14], [2.48, 1.91, 41.12], [4.55, 0.72, 40.34], [0.72, 1.25, 40.3], [1.74, 2.34, 39.28], [3.73, 2.86, 39.2], [0.12, 1.6, 38.27], [3.94, 1.06, 38.26], [-1.43, 2.49, 37.27], [2.38, 1.97, 37.25], [4.56, 0.71, 36.29], [0.74, 1.24, 36.28], [1.76, 2.33, 35.27], [3.73, 2.87, 35.26], [0.13, 1.6, 34.3], [3.93, 1.08, 34.29], [-1.43, 2.5, 33.29], [2.37, 1.98, 33.26], [4.6, 0.69, 32.35], [0.77, 1.23, 32.22], [1.77, 2.33, 31.22], [3.74, 2.81, 31.28], [0.05, 1.69, 30.24], [4.03, 1.02, 30.58]], "largest_force_eV_per_A": 0.014}, "notes_on_the_results": {"warnings": ["The Fermi level has reached r²SCAN's own conduction band, whose carriers hold it back, so the barriers are less sure. The edges are read just behind the relaxed atoms."]}, "run_times": ["structure search with the learned potential PET-MAD and D3 (96 atoms): 201 s on 16 vCPUs (AMD EPYC).", "r²SCAN+rVV10 potentials and edges of a bulk crystal in our DFT code (24 atoms): 6 s on 16 vCPUs (AMD EPYC).", "HSE06 band edges of a bulk crystal in our DFT code (24 atoms): 9 s on 60 vCPUs (AMD EPYC).", "r²SCAN+rVV10 relaxation of a slab in our DFT code, 5 runs (48 to 96 atoms): 48 to 316 s each on 16 vCPUs (AMD EPYC, Intel Xeon).", "r²SCAN+rVV10 single point of a slab in our DFT code, 5 runs (48 to 96 atoms): 33 to 218 s each on 16 vCPUs (AMD EPYC)."]}